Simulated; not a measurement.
{"property": "local vibrational modes of a defect", "host": "monoclinic ZrO₂", "formula": "ZrO2", "defect": "C on a site of O", "symbol": "C_O", "charge": "-2", "space_group_of_the_host": "P2_1/c", "series": ["Local modes of an atom on a site of O in monoclinic ZrO₂", "Local modes of C_O in monoclinic ZrO₂, by charge", "Local modes of C_O(-2) across hosts"], "method": "Every value is calculated by DFT, and not measured, in the plane-wave PAW program VASP 6.6.1, and is in the meta-GGA r²SCAN unless it's under another method's name. The cell has 72 sites, on the lattice of r²SCAN in our DFT code, with one mean-value k-point, a cutoff of 500 eV and the PAW files C_GW_new, O_GW_new and Zr_sv_GW. Its charge has a uniform background, and its forces no correction for that. Each run began with a rough one in PBEsol, from neutral atoms, whose mismatch in charge can set off a BRMIX warning there. The form and spin that it starts from were the lowest at this charge in HSE06, in a search of many sites, shapes and spins in our DFT code, on an earlier build, in which this charge is stable for some Fermi levels. That leaves out states whose carrier spreads into the host's bands. Such a search misses a lower form in about 4% of cases. r²SCAN relaxed that start, and moved the light atom (C#1) by ±0.02 Å along three axes. The other force constants began as the perfect supercell's in r²SCAN, with guessed springs for new bonds. Those that a local mode needs were then calculated, by further moves along it, until at least 95% of it lay along calculated moves. That analysis is by our own code. To compare methods, the screened hybrid HSE06 and the GGAs PBEsol and RPBE were each set to relax the defect in that cell, and to move it there along the highest of those modes, up to three (only the highest of a degenerate set), allowing for a small change in their shape. All keep that one lattice. Each method's own would change its values. There is no dispersion term, spin–orbit coupling, temperature or zero-point expansion of the lattice.", "lab_check": "For modes of heavier atoms, r²SCAN passed a check against 45 measured lines in semiconductors, with none in an oxide. It found no mode for one. Its harmonic values of the rest were 2.0% off on average and 9% at worst, and its changes between defects in one host were 8% off, with the right sign in 269 of the 270 that were over 3%. HSE06 was about 2% off, and PBEsol and RPBE 3 to 4% too low. Over both H and heavier atoms, 45 isotope shifts were 4.6% off. Most of the measured lines were read in abstracts, reviews and tables, and no mode in a gap of the host's bands was among them.", "known_error": "In 95 defects in oxides, nitrides and other crystals with wide gaps, a cell of about twice this size changed local modes by 0.5% on average and 2.6% at most, but for one that relaxed otherwise. A 2×2×2 k-mesh changed those of about 120 defects by 0.2% on average and 3% at most. Harder PAW files at 950 eV changed 115 defects' modes by 0.5% on average and 7% at most. Moving every atom changed three defects' by at most 0.2%. A mode near a band's edge can count as local in one cell and not in another, and one can be missed if it's weakly localised, above all in a gap, or if it lies mostly on a displaced neighbour. Under 1,000 cm⁻¹ HSE06's values, which come from its forces, are now and then rough. ", "definitions": "A local mode here lies outside the perfect crystal's phonon bands (over 1% above their top, or in a gap and 2.5% clear of them), and has at least 30% of its kinetic energy on the light atoms and their neighbours. The defect's other atoms may have modes of their own, which are given apart, and only where they were calculated and lie over 2% above the bands. The point group is that of the atoms within about 3 Å of the defect, to 0.05 Å. Modes that it makes degenerate are given as one, at their mean, since the cell's shape and its k-points can split them, and can lower the point group too. Wavenumbers are harmonic unless they're called anharmonic, and are for each element's commonest isotope. Whether a mode shows in infrared absorption or Raman scattering isn't calculated. A light atom's force constants and own wavenumbers are with every other atom held, along its three principal axes, and aren't lines of a spectrum. Its quartiles are those of the wavenumbers among which its kinetic energy along that axis is shared once all atoms move. Inside the host's bands these are rough, since they rest mostly on the perfect crystal's force constants, and are no sharp lines. A small v is a vacancy.", "structure_in_r²SCAN": {"shape": "One C lies on a 4-fold site of O, with 4 Zr at 2.11 to 2.17 Å and 3 O at 2.64 to 2.73 Å.", "point_group": "C1", "atoms_Å": {"C#1": "0.000 0.000 0.000", "Zr#2": "0.611 1.446 1.413", "Zr#3": "-1.536 -1.087 0.988", "Zr#4": "1.027 -1.488 -1.149", "Zr#5": "-1.098 1.013 -1.573"}, "largest_force_left_eV/Å": 0.004}, "electrons_in_r²SCAN": {"net_spin_μB": 0, "least_gap_within_one_spin_at_the_k_point_eV": 2.94, "energies_of_other_net_spins_above_it_unrelaxed_eV": {"2 μB": 3.0}}, "top_of_the_host's_phonon_bands_in_r²SCAN": "806 cm⁻¹, from the force constants of a perfect cell of 144 sites. Those lack the long-range field of the longest longitudinal optical waves, which may lie higher, or in a gap. Without that field a gap among the optical bands can also close, and a mode in it then isn't listed.", "local_modes": [{"r²SCAN_wavenumber_cm⁻¹": 828, "degeneracy": 1, "lies": "3% above the host's phonon bands, but so near them that the longest longitudinal optical waves, which the cell lacks, may reach it", "shares_of_its_kinetic_energy": {"C#1": 0.72}, "moves_for_a_longest_of_1": {"C#1": "0.00 -0.68 -0.74"}, "changes_of_bonds_with_those_moves": {"C#1–Zr#2": 1.0, "C#1–Zr#4": -0.89, "C#1–Zr#5": -0.22}, "isotopes_in_r²SCAN": [{"change": "¹³C in place of ¹²C at C#1", "no_value": "It then mixes with other modes, or no longer counts as local."}], "by_method_cm⁻¹": {"r²SCAN": 828, "HSE06": 829, "PBEsol": 801, "RPBE": 820}, "methods'_range_as_%_of_their_mean": 3.3}], "light_atoms_in_r²SCAN": [{"atom": "C#1", "neighbours_Å": {"Zr#2": 2.113, "Zr#3": 2.125, "Zr#4": 2.143, "Zr#5": 2.17}, "principal_axes": [{"axis": "0.01 0.71 0.70", "force_constant_eV/Å²": 25.7, "own_wavenumber_cm⁻¹": 762, "quartiles_cm⁻¹": [720, 830, 830]}, {"axis": "0.52 0.60 -0.61", "force_constant_eV/Å²": 19.3, "own_wavenumber_cm⁻¹": 662, "quartiles_cm⁻¹": [590, 680, 750]}, {"axis": "0.85 -0.37 0.36", "force_constant_eV/Å²": 16.8, "own_wavenumber_cm⁻¹": 617, "quartiles_cm⁻¹": [510, 600, 720]}]}], "bonds_by_method_Å": {"mean from C#1 to Zr#2, Zr#3, Zr#4 and Zr#5": {"r²SCAN": 2.137, "HSE06": 2.135, "PBEsol": 2.138, "RPBE": 2.134}}, "host_crystal": {"primitive_cell_Å": ["5.1534 0.0000 -0.0098", "0.0000 5.2249 0.0000", "-0.8617 0.0000 5.2606"], "supercell_matrices": {"72 sites": [[-1, 1, 1], [-1, -1, 1], [1, 0, 2]]}}, "run_times": ["r²SCAN relaxation, force constants and local modes, in VASP, in the small cell (72 atoms): 1,480 s on 16 vCPUs (AMD EPYC).", "HSE06 relaxation and displacements, in VASP, in the small cell (72 atoms): 2,043 s on 32 vCPUs (AMD EPYC).", "PBEsol relaxation and displacements, in VASP, in the small cell (72 atoms): 273 s on 16 vCPUs (AMD EPYC).", "RPBE relaxation and displacements, in VASP, in the small cell (72 atoms): 507 s on 16 vCPUs (AMD EPYC).", "r²SCAN single point at another spin, in VASP, in the small cell (72 atoms): 339 s on 16 vCPUs (Intel Xeon)."]}